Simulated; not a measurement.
{"material": "P2₁/m PbTi₃O₇(100) on P-4m2 Ga₂AsP(100) [zincblende (110)]", "family": "junctions of semiconductors and insulators", "design": {"substrate": "Ga2AsP", "film": "PbTi3O7", "fit": 1}, "method": "One abrupt interface between two stoichiometric slabs in vacuum, at 0 K, with the film strained to the substrate. Indices are on the axes of each space group's standard setting. Each crystal was relaxed beforehand in r²SCAN+rVV10 in VASP. The learned potential PET-MAD ranked its faces and endings, and with D3 chose the arrangement, and but for magnetic metals and some other magnets set the film's thinning and inner displacements and each slab's far face, which DFT holds as they are. r²SCAN+rVV10 in our DFT code (PAW, 480 eV, dipole correction) relaxed up to 6 Å on each side of the interface, and the same atoms of each slab alone, for up to three pairs of endings. The values are those of the pair with the highest work of separation less the cost of its two cuts, which is the potential's less what the bare slabs gain in DFT. Band edges are those of the unstrained bulk crystals in HSE06, plus any spin–orbit shift from r²SCAN in VASP, lined up by the atoms' potentials in each slab's middle, and followed to the interface along any field there.", "check_against_measurements": {"summary": "The valence offsets were compared with published measurements on 103 pairs, whatever face was measured, and the conduction offsets on 40, many of them derived from measured gaps. They were 0.91 and 0.93 eV off (root mean square). Half of the valence offsets were within 0.38 eV, but 19 missed by over 1 eV, and the worst by 3.9 eV. Sorted afterwards, those with a face that is said to be made neutral by a partly filled plane, or with a warning of a field, did no better than predicting no change, and those with a gap of over 6 eV were about 1.2 eV off. The work and the dipole are unchecked. About a fifth of the library was added after this comparison: most of its magnets, ordered alloys and semimetals, every crystal of over 24 atoms, and those with Pr, Nd or a noble gas.", "properties": {"valence offset": {"bar": "missed, with a mean error in a change of 0.92 eV, against a bar of 0.35 and 1.76 for predicting no change", "least_change_taken_as_resolved": "0.95 eV"}, "conduction offset": {"bar": "missed, with a mean error in a change of 0.70 eV, against a bar of 0.35 and 1.42 for predicting no change", "least_change_taken_as_resolved": "0.95 eV"}}}, "warnings": ["Under this face, Ga₂AsP's ordered cell has planes with unlike shares of As and P, where a random alloy's are alike. So its bare levels and the values belong to this ordering and ending, and needn't be the alloy's.", "Ga₂AsP is a small ordered cell, which stands for a crystal whose mixed atoms are usually disordered. Its gap and band edges may differ from a random one's by a few tenths of an eV.", "Nothing tests how far the two crystals would react in time, or whether this interface could be grown. Other faces, endings or oxygen contents can give very different values."], "caution": "Some of these results are doubtful; see the notes after them.", "substrate": {"formula": "Ga2AsP", "space_group": "P-4m2", "lattice_lengths_A": [3.912, 3.912, 5.561], "face": "(100)", "cells_in_the_ending": 1, "outer_planes_before_relaxing": "GaP, GaAs at 2.0 Å", "on_the_relaxed_bare_face": "each element's outermost atom lies at a depth of 0.0 Å for P, 0.5 Å for Ga and 2.1 Å for As", "hse06_gap_eV": 1.76, "r2scan_rvv10_gap_without_spin_orbit_coupling_eV": 1.45, "spin_orbit_coupling_included": true, "bare_ionisation_energy_eV": 5.4, "bare_electron_affinity_eV": 3.64}, "film": {"formula": "PbTi3O7", "space_group": "P2_1/m", "lattice_lengths_A": [6.585, 3.808, 10.722], "face": "(100)", "cells_in_the_ending": 1, "outer_planes_before_relaxing": "PbO, O at 1.0 Å, TiO₂ at 1.6 Å, Ti at 2.0 Å (the cut goes through a plane of Pb₂O, and leaves it partly filled, with PbO)", "on_the_relaxed_bare_face": "each element's outermost atom lies at a depth of 0.0 Å for Pb, 0.2 Å for O and 1.8 Å for Ti", "note": "The lattice lengths are the unstrained crystal's, and the bare levels the strained film's.", "hse06_gap_eV": 3.29, "r2scan_rvv10_gap_without_spin_orbit_coupling_eV": 2.32, "spin_orbit_coupling_included": true, "bare_ionisation_energy_eV": 5.92, "bare_electron_affinity_eV": 2.63}, "fit": "1 cell of PbTi₃O₇(100) on 2 of Ga₂AsP(100), with [010] along [010], in 43.5 Å² and 114 atoms; the film is strained by +3.7% and +2.7% in the plane and −2.4% along its normal", "values": {"valence_offset_eV": -1.48, "conduction_offset_eV": 0.05, "work_of_separation_J_per_m2": 1.02, "shortest_distance_across_A": 1.84, "interface_dipole_eV": -0.96, "alignment": "between types I and II, as the two conduction edges are nearly level"}, "standard_errors": {}, "definitions": {"valence_offset_eV": "The film's valence edge less the substrate's.", "conduction_offset_eV": "The film's conduction edge less the substrate's.", "work_of_separation_J_per_m2": "The energy to part the interface into two relaxed slabs, with the film still strained.", "shortest_distance_across_A": "The shortest distance between an atom of the substrate and one of the film.", "interface_dipole_eV": "How far joining raises the film's levels against the substrate's, from where a common vacuum level puts them."}, "search": ["the learned potential PET-MAD, with D3's dispersion, relaxed 32 placings of 2 pairs of endings, and has a work of separation of 1.00 J/m² for this one", "Ga₂AsP ends, before relaxing and in one cell of its face, in GaP, GaAs at 2.0 Å", "PbTi₃O₇ ends, before relaxing and in one cell of its face, in PbO, O at 1.0 Å, TiO₂ at 1.6 Å, Ti at 2.0 Å (the cut goes through a plane of Pb₂O, and leaves it partly filled, with PbO)", "Ga₂AsP's indices are on its ordered cell's axes, and its (100) is the (110) face of its parent zincblende"], "other_endings": ["in the same DFT with Ga₂AsP ending in GaAs, GaP at 2.0 Å, which ranks 0.19 J/m² behind: valence offset −1.57 eV, conduction offset −0.04 eV, dipole −1.04 eV and work of separation 0.83 J/m², with a bare ionisation energy of 5.39 eV for Ga₂AsP and O–Ga nearest across (its joined cell's furthest atom, of Pb, moved 1.06 Å)"], "bonding": "shortest distance across 1.84 Å (O–Ga, the film's atom first); contacts within 1.17 times their covalent radii and 0.7 Å of both atoms' shortest: O–Ga 2.3 per nm² at 1.84 Å, Pb–P 2.3 per nm² at 2.78 Å, Ti–P 2.3 per nm² at 3.11 Å", "structure": {"cell_A": [[3.912, 0.0, 0.0], [0.0, 11.122, 0.0], [0.0, 0.0, 56.0]], "symbols": "Ga As Ga P Ga As Ga P Ga As Ga P Ga As Ga P Ga As Ga P Ga As Ga P Ga As Ga P Ga As Ga P Ga As Ga P Ga As Ga P Ga As Ga P Ga As Ga P Pb O O O Ti O Ti O O Ti O O Ti O O Ti O Ti O O O Pb Pb O O O Ti O Ti O O Ti O O Ti O O Ti O Ti O O O Pb Pb O O O Ti O Ti O O Ti O O Ti O O Ti O Ti O O O Pb", "substrate_atoms": 48, "positions_from_the_learned_potential_A": [[1.96, 4.55, 7.62], [0.0, 0.17, 6.88], [0.01, 1.43, 9.0], [1.96, 2.78, 9.15], [1.96, 4.15, 11.1], [0.0, 0.04, 11.04], [0.0, 1.44, 13.03], [1.96, 2.78, 13.03], [1.96, 4.12, 14.98], [0.0, 0.0, 14.98], [0.0, 1.44, 16.94], [1.96, 2.78, 16.94], [1.96, 4.12, 18.9], [0.0, 0.0, 18.9], [0.0, 1.44, 20.85], [1.96, 2.78, 20.85], [1.96, 4.12, 22.81], [0.0, 0.0, 22.81], [3.91, 1.41, 24.79], [1.95, 2.76, 24.72], [1.96, 4.05, 26.68], [3.91, 0.0, 26.76], [3.91, 1.51, 28.69], [1.95, 2.76, 28.6], [1.96, 10.11, 7.62], [0.0, 5.73, 6.88], [0.01, 7.0, 9.0], [1.96, 8.34, 9.15], [1.96, 9.71, 11.1], [0.0, 5.6, 11.04], [0.0, 7.0, 13.03], [1.96, 8.34, 13.03], [1.96, 9.68, 14.98], [0.0, 5.56, 14.98], [0.0, 7.0, 16.94], [1.96, 8.34, 16.94], [1.96, 9.68, 18.9], [0.0, 5.56, 18.9], [0.0, 7.0, 20.85], [1.96, 8.34, 20.85], [1.96, 9.68, 22.81], [0.0, 5.56, 22.81], [0.0, 7.01, 24.76], [1.96, 8.35, 24.78], [1.95, 9.72, 26.75], [0.0, 5.53, 26.73], [3.91, 7.37, 28.28], [1.95, 8.51, 28.82], [3.57, 9.76, 49.12], [2.07, 0.38, 48.84], [1.91, 8.62, 48.2], [3.91, 5.36, 47.52], [0.01, 3.61, 47.26], [1.97, 3.12, 47.61], [1.98, 1.15, 47.27], [0.02, 1.51, 46.95], [1.97, 10.49, 46.38], [1.91, 8.48, 46.39], [3.89, 8.13, 46.26], [1.94, 6.54, 45.93], [3.86, 6.27, 45.83], [3.91, 3.83, 45.48], [1.96, 1.66, 45.03], [3.91, 1.99, 44.71], [0.01, 0.05, 44.44], [1.94, 10.78, 44.46], [1.93, 8.95, 44.4], [3.91, 6.27, 43.95], [3.9, 2.54, 43.07], [1.94, 5.07, 42.84], [3.91, 8.34, 42.77], [1.97, 10.87, 42.55], [1.94, 7.15, 41.76], [0.03, 4.45, 41.22], [0.06, 2.61, 41.12], [1.95, 2.2, 41.14], [1.96, 0.18, 40.85], [3.91, 0.61, 40.55], [1.96, 9.47, 40.09], [1.97, 7.37, 39.92], [3.91, 7.02, 39.79], [1.97, 5.42, 39.45], [3.86, 5.07, 39.33], [3.9, 2.97, 39.16], [1.95, 0.71, 38.7], [3.9, 1.13, 38.4], [0.01, 10.24, 38.12], [1.89, 9.83, 38.12], [1.93, 7.99, 38.03], [0.02, 5.29, 37.49], [3.9, 1.57, 36.7], [1.94, 4.1, 36.48], [3.91, 7.37, 36.41], [1.97, 9.89, 36.18], [1.94, 6.18, 35.4], [0.02, 3.49, 34.85], [0.04, 1.65, 34.78], [1.96, 1.25, 34.79], [1.96, 10.41, 34.52], [0.0, 10.78, 34.21], [1.98, 8.55, 33.74], [2.06, 6.28, 33.55], [3.89, 5.98, 33.46], [1.96, 4.4, 33.0], [3.9, 3.96, 32.9], [3.9, 1.99, 32.82], [1.95, 10.88, 32.32], [3.91, 0.16, 31.97], [3.91, 9.28, 31.68], [1.94, 8.82, 31.92], [1.93, 7.04, 31.73], [0.01, 4.28, 31.1], [3.91, 0.64, 30.31], [1.96, 5.05, 30.16]], "relaxed_positions_A": [[1.96, 4.55, 7.62], [0.0, 0.17, 6.88], [0.01, 1.43, 9.0], [1.96, 2.78, 9.15], [1.96, 4.15, 11.1], [0.0, 0.04, 11.04], [0.0, 1.44, 13.03], [1.96, 2.78, 13.03], [1.96, 4.12, 14.98], [0.0, 0.0, 14.98], [0.0, 1.44, 16.94], [1.96, 2.78, 16.94], [1.96, 4.12, 18.9], [0.0, 0.0, 18.9], [0.0, 1.44, 20.85], [1.96, 2.78, 20.85], [1.96, 4.12, 22.81], [0.0, 0.0, 22.81], [3.91, 1.42, 24.78], [1.96, 2.77, 24.73], [1.96, 4.05, 26.7], [3.91, 0.01, 26.76], [3.91, 1.51, 28.69], [1.96, 2.75, 28.61], [1.96, 10.11, 7.62], [0.0, 5.73, 6.88], [0.01, 7.0, 9.0], [1.96, 8.34, 9.15], [1.96, 9.71, 11.1], [0.0, 5.6, 11.04], [0.0, 7.0, 13.03], [1.96, 8.34, 13.03], [1.96, 9.68, 14.98], [0.0, 5.56, 14.98], [0.0, 7.0, 16.94], [1.96, 8.34, 16.94], [1.96, 9.68, 18.9], [0.0, 5.56, 18.9], [0.0, 7.0, 20.85], [1.96, 8.34, 20.85], [1.96, 9.68, 22.81], [0.0, 5.56, 22.81], [-0.0, 7.01, 24.77], [1.96, 8.35, 24.78], [1.96, 9.72, 26.74], [0.0, 5.54, 26.76], [3.91, 7.41, 28.31], [1.95, 8.56, 28.84], [3.57, 9.76, 49.12], [2.07, 0.38, 48.83], [1.91, 8.62, 48.2], [3.91, 5.36, 47.52], [0.01, 3.61, 47.25], [1.97, 3.12, 47.61], [1.98, 1.15, 47.26], [0.02, 1.51, 46.95], [1.97, 10.5, 46.37], [1.91, 8.48, 46.39], [3.89, 8.13, 46.26], [1.94, 6.54, 45.93], [3.87, 6.27, 45.83], [3.91, 3.83, 45.47], [1.97, 1.66, 45.03], [3.91, 1.99, 44.71], [0.01, 0.05, 44.43], [1.94, 10.78, 44.46], [1.94, 8.95, 44.4], [3.91, 6.27, 43.95], [3.9, 2.54, 43.06], [1.94, 5.07, 42.84], [3.91, 8.34, 42.77], [1.97, 10.87, 42.54], [1.95, 7.15, 41.76], [0.03, 4.45, 41.21], [0.06, 2.61, 41.12], [1.95, 2.2, 41.13], [1.97, 0.18, 40.85], [3.91, 0.61, 40.55], [1.97, 9.47, 40.09], [1.98, 7.37, 39.92], [3.91, 7.02, 39.79], [1.97, 5.42, 39.45], [3.86, 5.07, 39.33], [3.9, 2.97, 39.16], [1.95, 0.71, 38.7], [3.9, 1.13, 38.39], [0.01, 10.24, 38.11], [1.89, 9.83, 38.12], [1.94, 7.99, 38.03], [0.02, 5.29, 37.48], [3.9, 1.57, 36.7], [1.94, 4.1, 36.48], [3.91, 7.37, 36.41], [1.97, 9.89, 36.18], [1.94, 6.18, 35.4], [0.03, 3.49, 34.84], [0.03, 1.65, 34.77], [1.96, 1.25, 34.78], [1.97, 10.42, 34.52], [0.01, 10.78, 34.19], [1.97, 8.57, 33.75], [2.05, 6.26, 33.54], [3.89, 5.97, 33.46], [1.96, 4.4, 32.99], [3.9, 3.95, 32.88], [3.9, 1.99, 32.81], [1.95, 10.88, 32.32], [3.91, 0.16, 31.97], [3.91, 9.28, 31.7], [1.94, 8.82, 31.93], [1.93, 7.04, 31.74], [0.01, 4.29, 31.09], [3.91, 0.62, 30.31], [1.97, 5.08, 30.14]], "largest_force_eV_per_A": 0.07}, "notes_on_the_results": {"warnings": ["PbTi₃O₇'s bare levels, and so the dipole, are those of its partly filled plane, and may be far from a real surface's. So may the line-up, where the crystals hardly bond.", "The joined cell has rearranged, moving an atom of Pb in PbTi₃O₇ by 1.9 Å, and another search could end elsewhere."]}, "run_times": ["structure search with the learned potential PET-MAD and D3 (114 atoms): 438 s on 16 vCPUs (AMD EPYC).", "r²SCAN+rVV10 potentials and edges of a bulk crystal in our DFT code, 2 runs (4 to 22 atoms): 7 to 18 s each on 16 vCPUs (AMD EPYC, Intel Xeon).", "HSE06 band edges of a bulk crystal in our DFT code (4 atoms): 6 s on 16 vCPUs (AMD EPYC).", "HSE06 band edges of a bulk crystal in our DFT code (22 atoms): 10 s on 60 vCPUs (AMD EPYC).", "r²SCAN+rVV10 relaxation of a slab in our DFT code, 5 runs (48 to 114 atoms): 34 to 249 s each on 16 vCPUs (AMD EPYC).", "r²SCAN+rVV10 single point of a slab in our DFT code, 5 runs (48 to 114 atoms): 29 to 120 s each on 16 vCPUs (AMD EPYC)."]}